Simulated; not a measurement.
{"subject": "Diffusion of the N vacancy along the Σ5 (001) twist boundary of TiN (rock salt)", "series": ["Vacancies, alone or with a guest, diffusing along the Σ5 (001) twist boundary of TiN (rock salt), in which the moving element changes", "Diffusion of the N vacancy along grain boundaries of TiN (rock salt), in which the boundary changes"], "method": "Plane-wave PAW r²SCAN, at a cutoff of 510 eV, with no spin–orbit coupling, zero-point energy, tunnelling or entropy. The periodic cell has 232 sites and one defect, 9.5 Å from its images. Its size is fixed, as are the atoms at its second boundary, 13.0 Å away. The perfect crystal's cell has 128 sites, and meshes that are about as dense. A learned potential proposed the defect's forms and the hops between them, some of several atoms at once, within about 4.5 Å of the boundary. An optimiser of ours then relaxed on r²SCAN's forces the forms that might be lowest, and the forms and saddles of the lowest routes, aiming at 0.03 eV/Å, on 4 k-points and with a Gaussian smearing of 0.25 eV. Those runs had no spin. Hops in which atoms pass from site to site in a ring round the cell were left out. Each relaxed hop was traced from end to end, in steps that move no atom by more than about 1 Å, so a short one may have no points but its ends and its top. No frequencies were calculated. Each energy is a single point on 26 k-points, with a search for lower electronic states, extrapolated from a smearing of 0.15 eV. There the program solves a few k-points and interpolates to the rest, and the search's trials take a coarser mesh. The other methods are such single points on r²SCAN's deciding structures, on 26 k-points, scaled to their own volume of TiN: PBEsol (480 eV, lengths × 0.9931) and RPBE (480 eV, lengths × 1.01). Lengths, charges and moments are r²SCAN's. A route is a chain of hops that carries the defect on without end, at least partly along the named direction, and its migration barrier is its highest point over that defect's lowest form. Of the host's atoms only N was sent from site to site, so forms and routes with antisites weren't sought, though any that turned up count. They could raise or lower the barrier. The clean boundary has the crystal's composition, and a strongly bound defect may mean that a real one doesn't. Each migration barrier counts from the lowest state in its own cell, so where the boundary binds the mover it can have a higher one than the crystal and still carry more.", "known_errors": "In random cases without a gap, a second search, twice as hard and on another potential, changed the easiest direction's value by 0.03 eV on average (2% of the mean value), and by over 0.1 eV in 4 of 32, and the other direction's by 0.02 eV on average (1% of the mean value), and by over 0.1 eV in 3 of 32. In tests, mostly of metals' grain boundaries, a new search in a cell of about twice the area changed the easiest direction's value by 0.15 eV on average (8% of the mean value), and by over 0.1 eV in 7 of 12, and the other direction's by 0.13 eV on average (6% of the mean value), and by over 0.1 eV in 3 of 11. One ordered boundary or interface at 0 K isn't a real one, which is more disordered and has many routes.", "lab_check": "Too few measurements could be compared to pass or fail our migration barriers in conducting compounds. The mean error of r²SCAN was 1.56 eV for 3 loosely measured activation energies of guests in films of TiN (205% of their size, with all of ours too high). Such measurements disagree widely, and a film may have open gaps between its grains.", "clean_boundary": {"method": "r²SCAN", "crystal": "rock salt", "sigma": 5, "disorientation_deg": 36.87, "energy_J_m2": 2.335, "excess_volume_A": 0.51, "roomiest_hole_radius_A": 2.26, "roomiest_hole_radius_in_the_bulk_A": 1.83, "repeat_in_coincidence_cells": 1, "found_by": "A search of 3,110 trials on interatomic potentials, ranked by the learned PET-MAD, varied the grains' slide, the boundary's number of atoms and its repeat, at the crystal's composition. r²SCAN relaxed the lowest candidates, and this is the lowest of those that ended soundly, or the simplest that ties with it.", "parted_faces": "That work of separation is to the faces that its cut leaves. "}, "in_the_perfect_crystal": [{"defect": "the N vacancy", "searched": {"PET-MAD": {"starts": 5, "forms": 3, "paths": 4}, "r²SCAN": {"forms": 2, "paths": 1}}, "forms": [{"form": "A", "emptiest_N_site_before_it_was_emptied": {"neighbours_A": {"Ti": [2.12, 2.12, 2.12, 2.12, 2.12, 2.12]}, "next_atom_beyond_those_A": 2.99, "Voronoi_volume_A3": 9.5}, "nearest_atom_to_that_site_now_A": 2.19, "over_the_lowest_form_eV": {"r²SCAN": 0.0}}, {"form": "B", "emptiest_N_site_before_it_was_emptied": {"neighbours_A": {"Ti": [2.12, 2.12, 2.12, 2.12, 2.12, 2.12]}, "next_atom_beyond_those_A": 2.99, "Voronoi_volume_A3": 9.5}, "nearest_atom_to_that_site_now_A": 2.13, "over_the_lowest_form_eV": {"r²SCAN": 7.37}}], "main_hops": [{"hop": 1, "between_forms": ["A", "A"], "atoms_that_move_A": [["N", 2.97]], "N_at_the_top": {"neighbours_A": {"Ti": [1.82, 1.82, 2.07, 2.1]}, "next_atom_beyond_those_A": 2.39, "Voronoi_volume_A3": 10.5, "Bader_charge_e": -1.61}, "top_over_its_two_ends_eV": {"r²SCAN": [3.78, 3.78]}, "top_over_the_lowest_form_eV": {"r²SCAN": 3.78}}], "lowest_route_in_any_direction": {"hops_in_a_repeat": 1, "repeat_A": 3.0, "highest_hop": 1, "migration_barrier_eV": {"r²SCAN": 3.78, "PBEsol": 3.71, "RPBE": 3.33}}}], "at_the_boundary": [{"defect": "the N vacancy", "searched": {"PET-MAD": {"starts": 41, "forms": 13, "paths": 163}, "r²SCAN": {"forms": 10, "paths": 6, "further_tops_looked_at": 5}}, "forms": [{"form": "A", "emptiest_N_site_before_it_was_emptied": {"height_A": 2.08, "neighbours_A": {"Ti": [2.06, 2.16, 2.16, 2.16, 2.16]}, "next_atom_beyond_those_A": 2.96, "Voronoi_volume_A3": 12.3}, "nearest_atom_to_that_site_now_A": 2.15, "over_the_lowest_form_eV": {"r²SCAN": 0.0}}, {"form": "B", "emptiest_N_site_before_it_was_emptied": {"height_A": 2.34, "neighbours_A": {"Ti": [2.09, 2.09, 2.09, 2.09, 2.11]}, "next_atom_beyond_those_A": 2.95, "Voronoi_volume_A3": 11.7}, "nearest_atom_to_that_site_now_A": 2.15, "over_the_lowest_form_eV": {"r²SCAN": 0.08}}, {"form": "C", "emptiest_N_site_before_it_was_emptied": {"height_A": 2.03, "neighbours_A": {"Ti": [2.05, 2.1, 2.12, 2.14, 2.14, 2.28]}, "next_atom_beyond_those_A": 2.7, "Voronoi_volume_A3": 9.6}, "nearest_atom_to_that_site_now_A": 2.09, "over_the_lowest_form_eV": {"r²SCAN": 1.05}}, {"form": "D", "emptiest_N_site_before_it_was_emptied": {"height_A": 0.15, "neighbours_A": {"Ti": [1.93, 1.97, 2.04, 2.15, 2.28]}, "next_atom_beyond_those_A": 2.7, "Voronoi_volume_A3": 10.9}, "nearest_atom_to_that_site_now_A": 1.8, "over_the_lowest_form_eV": {"r²SCAN": 1.15}}, {"form": "E", "emptiest_N_site_before_it_was_emptied": {"height_A": 4.39, "neighbours_A": {"Ti": [2.1, 2.1, 2.12, 2.12, 2.12, 2.13]}, "next_atom_beyond_those_A": 2.95, "Voronoi_volume_A3": 9.5}, "nearest_atom_to_that_site_now_A": 2.18, "over_the_lowest_form_eV": {"r²SCAN": 1.17}}, {"form": "F", "emptiest_N_site_before_it_was_emptied": {"height_A": 4.16, "neighbours_A": {"Ti": [2.09, 2.09, 2.1, 2.12, 2.12, 2.13]}, "next_atom_beyond_those_A": 2.97, "Voronoi_volume_A3": 9.4}, "nearest_atom_to_that_site_now_A": 2.17, "over_the_lowest_form_eV": {"r²SCAN": 1.3}}, {"form": "G", "emptiest_N_site_before_it_was_emptied": {"height_A": 4.39, "neighbours_A": {"Ti": [2.01, 2.12, 2.13, 2.13, 2.13, 2.13]}, "next_atom_beyond_those_A": 2.99, "Voronoi_volume_A3": 9.4}, "nearest_atom_to_that_site_now_A": 2.12, "over_the_lowest_form_eV": {"r²SCAN": 1.39}}, {"form": "H", "emptiest_N_site_before_it_was_emptied": {"height_A": 0.15, "neighbours_A": {"Ti": [1.93, 1.97, 2.04, 2.15, 2.28]}, "next_atom_beyond_those_A": 2.7, "Voronoi_volume_A3": 10.9}, "nearest_atom_to_that_site_now_A": 1.87, "host_atoms_well_off_their_sites": 1, "over_the_lowest_form_eV": {"r²SCAN": 1.55}}, {"form": "I", "emptiest_N_site_before_it_was_emptied": {"height_A": 2.34, "neighbours_A": {"Ti": [2.09, 2.09, 2.09, 2.09, 2.11]}, "next_atom_beyond_those_A": 2.95, "Voronoi_volume_A3": 11.7}, "nearest_atom_to_that_site_now_A": 2.15, "host_atoms_well_off_their_sites": 1, "over_the_lowest_form_eV": {"r²SCAN": 1.59}}], "main_hops": [{"hop": 1, "between_forms": ["I", "B"], "atoms_that_move_A": [["N", 2.59]], "N_at_the_top": {"height_A": 0.54, "neighbours_A": {"Ti": [1.87, 1.9, 2.03]}, "next_atom_beyond_those_A": 2.81, "Voronoi_volume_A3": 13.7, "Bader_charge_e": -1.62}, "top_over_its_two_ends_eV": {"r²SCAN": [0.35, 1.86]}, "top_over_the_lowest_form_eV": {"r²SCAN": 1.94}}, {"hop": 2, "between_forms": ["A", "D"], "atoms_that_move_A": [["N", 3.6]], "N_at_the_top": {"height_A": 1.12, "neighbours_A": {"Ti": [2.09, 2.37, 2.37, 2.41, 2.44]}, "next_atom_beyond_those_A": 2.77, "Voronoi_volume_A3": 13.3, "Bader_charge_e": -1.8}, "top_over_its_two_ends_eV": {"r²SCAN": [1.98, 0.83]}, "top_over_the_lowest_form_eV": {"r²SCAN": 1.98}}, {"hop": 3, "between_forms": ["I", "D"], "atoms_that_move_A": [["N", 2.27]], "N_at_the_top": {"height_A": 1.38, "neighbours_A": {"Ti": [2.09, 2.35, 2.39, 2.41, 2.45]}, "next_atom_beyond_those_A": 2.76, "Voronoi_volume_A3": 13.3, "Bader_charge_e": -1.8}, "top_over_its_two_ends_eV": {"r²SCAN": [0.44, 0.88]}, "top_over_the_lowest_form_eV": {"r²SCAN": 2.03}}], "lowest_route_along_[310]": {"hops_in_a_repeat": 6, "repeat_A": {"[310]": 6.69, "[-130]": 6.69}, "highest_hop": 3, "migration_barrier_eV": {"r²SCAN": 2.03, "PBEsol": 1.81, "RPBE": 1.9}}, "lowest_route_along_[-130]": {"hops_in_a_repeat": 6, "repeat_A": {"[310]": 6.69, "[-130]": 6.69}, "highest_hop": 3, "migration_barrier_eV": {"r²SCAN": 2.03, "PBEsol": 1.81, "RPBE": 1.9}}}], "result": {"in the perfect crystal": {"migration_barrier_eV": {"r²SCAN": 3.78, "PBEsol": 3.71, "RPBE": 3.33}}, "along [310]": {"migration_barrier_eV": {"r²SCAN": 2.03, "PBEsol": 1.81, "RPBE": 1.9}}, "along [-130]": {"migration_barrier_eV": {"r²SCAN": 2.03, "PBEsol": 1.81, "RPBE": 1.9}}, "segregation_energy_eV_negative_if_bound": {"r²SCAN": -1.1, "PBEsol": -1.06, "RPBE": -0.94}, "easiest_top_over_the_lowest_state_in_the_perfect_crystal_eV": {"r²SCAN": 0.93, "PBEsol": 0.75, "RPBE": 0.96}, "easiest_direction_less_the_perfect_crystal_eV": {"r²SCAN": -1.75, "PBEsol": -1.91, "RPBE": -1.42}, "agreement": "The methods agree on the sign. In r²SCAN, PBEsol and RPBE the migration barrier is lower along the boundary. They span 0.49 eV, or 26% of the largest.", "with_the_segregation_energy_counted": {"about": "That difference plus the segregation energy is the change in the activation energy of the flux that this defect carries, while it's dilute and in equilibrium with the perfect crystal. A strongly bound one soon fills its sites, and then gains less. Another defect may carry more.", "easiest_direction_less_the_perfect_crystal_eV": {"r²SCAN": -2.85, "PBEsol": -2.96, "RPBE": -2.37}, "agreement": "The methods agree on the sign. In r²SCAN, PBEsol and RPBE that flux has a lower activation energy along the boundary. They span 0.59 eV, or 20% of the largest."}, "log10_rates": {"about": "The common logarithm of (kT/h) exp(−E/kT), per second, with that migration barrier as E. The prefactor is assumed, and entropies and correlation are left out, so it may be off by a few powers of ten. It's for a defect that is already there.", "at_100_C": {"easiest direction": {"r²SCAN": -14.5, "PBEsol": -11.6, "RPBE": -12.8, "spread": 2.9}, "perfect crystal": {"r²SCAN": -38.2, "PBEsol": -37.2, "RPBE": -32.1, "spread": 6.1}}, "at_400_C": {"easiest direction": {"r²SCAN": -2.1, "PBEsol": -0.4, "RPBE": -1.1, "spread": 1.7}, "perfect crystal": {"r²SCAN": -15.2, "PBEsol": -14.6, "RPBE": -11.8, "spread": 3.4}}}}, "structures": {"of": "the N vacancy, at the boundary, relaxed in r²SCAN", "cell_A": [[6.6917, 6.6917, 0.0], [-6.6917, 6.6917, 0.0], [0.0, 0.0, 25.5647]], "boundary_at_z_A": 12.78, "symbols": "Ti Ti Ti Ti Ti Ti Ti Ti N N N N N N N N Ti Ti Ti Ti Ti Ti Ti Ti Ti Ti Ti Ti Ti Ti Ti Ti Ti Ti Ti Ti Ti Ti Ti Ti Ti Ti Ti Ti Ti Ti Ti Ti Ti Ti Ti Ti Ti Ti Ti Ti Ti Ti Ti Ti Ti Ti Ti Ti Ti Ti Ti Ti Ti Ti Ti Ti Ti Ti Ti Ti Ti Ti Ti Ti Ti Ti Ti Ti Ti Ti Ti Ti Ti Ti Ti Ti Ti Ti Ti Ti Ti Ti Ti Ti Ti Ti Ti Ti Ti Ti Ti Ti Ti Ti Ti Ti Ti Ti Ti Ti Ti Ti Ti Ti Ti Ti Ti Ti N N N N N N N N N N N N N N N N N N N N N N N N N N N N N N N N N N N N N N N N N N N N N N N N N N N N N N N N N N N N N N N N N N N N N N N N N N N N N N N N N N N N N N N N N N N N N N N N N N N N N N N N N N N", "lowest_form_A": [[2.42, 1.08, 25.5], [5.61, 2.42, 25.5], [1.08, 4.27, 25.5], [4.27, 5.61, 25.5], [2.42, 7.77, 25.5], [5.61, 9.11, 25.5], [1.08, 10.96, 25.5], [4.27, 12.3, 25.5], [5.81, 4.45, 25.47], [4.45, 0.88, 25.47], [2.24, 5.81, 25.47], [0.88, 2.24, 25.47], [5.81, 11.14, 25.47], [4.45, 7.57, 25.47], [2.24, 12.5, 25.47], [0.88, 8.94, 25.47], [6.02, 4.71, 2.02], [1.98, 6.02, 2.02], [4.71, 0.67, 2.02], [0.67, 1.98, 2.02], [3.35, 3.35, 2.14], [1.33, 4.03, 4.13], [5.36, 2.66, 4.13], [4.03, 5.36, 4.13], [2.66, 1.33, 4.13], [0.0, 0.0, 4.2], [4.68, 0.66, 6.28], [2.01, 6.03, 6.27], [3.35, 3.35, 6.27], [6.03, 4.68, 6.27], [0.66, 2.01, 6.28], [0.0, 0.0, 8.34], [5.37, 2.66, 8.41], [1.33, 4.03, 8.41], [2.66, 1.33, 8.41], [4.03, 5.36, 8.41], [3.35, 3.35, 10.4], [0.67, 1.97, 10.52], [4.72, 0.67, 10.52], [1.97, 6.02, 10.52], [6.02, 4.72, 10.52], [4.25, 5.59, 12.62], [1.11, 4.25, 12.62], [5.58, 2.44, 12.62], [2.44, 1.11, 12.62], [5.48, 4.12, 14.82], [4.12, 1.21, 14.82], [2.58, 5.49, 14.82], [1.21, 2.58, 14.82], [0.0, -0.0, 14.95], [3.35, 3.34, 17.01], [2.04, 0.7, 16.92], [5.99, 2.04, 16.92], [0.71, 4.65, 16.92], [4.65, 5.98, 16.92], [1.33, 2.67, 19.04], [5.36, 4.02, 19.04], [0.0, 0.0, 19.06], [2.67, 5.36, 19.03], [4.02, 1.33, 19.04], [4.66, 5.99, 21.19], [0.7, 4.66, 21.19], [5.99, 2.03, 21.19], [2.03, 0.7, 21.18], [3.35, 3.35, 21.18], [0.0, 0.0, 23.16], [1.32, 2.62, 23.28], [2.62, 5.37, 23.28], [4.07, 1.32, 23.28], [5.37, 4.07, 23.28], [6.02, 11.4, 2.03], [1.98, 12.71, 2.03], [4.71, 7.36, 2.03], [0.67, 8.67, 2.03], [3.34, 10.04, 2.14], [1.33, 10.72, 4.13], [5.37, 9.35, 4.13], [4.03, 12.06, 4.13], [2.66, 8.02, 4.13], [0.0, 6.69, 4.2], [4.68, 7.35, 6.27], [2.01, 12.72, 6.27], [3.35, 10.04, 6.27], [6.03, 11.37, 6.27], [0.66, 8.7, 6.27], [0.0, 6.69, 8.34], [5.36, 9.35, 8.41], [1.33, 10.72, 8.41], [2.66, 8.02, 8.41], [4.03, 12.06, 8.41], [3.35, 10.04, 10.4], [0.66, 8.68, 10.52], [4.7, 7.36, 10.52], [1.99, 12.72, 10.52], [6.03, 11.4, 10.52], [4.27, 12.29, 12.59], [1.09, 10.96, 12.59], [5.6, 9.12, 12.59], [2.42, 7.78, 12.59], [5.38, 10.76, 14.84], [4.07, 8.0, 14.84], [2.62, 12.07, 14.84], [1.31, 9.31, 14.84], [0.0, 6.69, 14.95], [3.34, 10.04, 16.92], [2.03, 7.38, 16.95], [6.0, 8.72, 16.95], [0.69, 11.35, 16.95], [4.66, 12.69, 16.95], [1.34, 9.37, 19.06], [5.36, 10.71, 19.06], [0.0, 6.69, 19.06], [2.68, 12.05, 19.06], [4.02, 8.02, 19.06], [4.66, 12.69, 21.18], [0.7, 11.35, 21.18], [6.0, 8.72, 21.18], [2.03, 7.39, 21.18], [3.35, 10.04, 21.19], [0.0, 6.69, 23.16], [1.32, 9.32, 23.27], [2.62, 12.07, 23.27], [4.07, 8.01, 23.27], [5.38, 10.76, 23.27], [5.35, 2.67, 2.03], [4.02, 5.35, 2.03], [1.34, 4.02, 2.03], [2.67, 1.34, 2.03], [0.0, -0.0, 2.1], [3.35, 3.35, 4.15], [0.67, 2.01, 4.15], [4.68, 0.67, 4.15], [6.02, 4.68, 4.15], [2.01, 6.02, 4.15], [0.0, 0.0, 6.27], [1.34, 4.02, 6.27], [5.35, 2.67, 6.27], [2.67, 1.34, 6.27], [4.02, 5.35, 6.27], [6.02, 4.68, 8.39], [2.01, 6.02, 8.39], [0.67, 2.01, 8.39], [4.68, 0.67, 8.39], [3.35, 3.35, 8.39], [0.0, 0.0, 10.45], [1.35, 4.01, 10.52], [2.68, 1.35, 10.52], [5.34, 2.68, 10.52], [4.01, 5.34, 10.52], [0.84, 2.21, 12.62], [2.21, 5.85, 12.62], [4.49, 0.84, 12.62], [5.85, 4.49, 12.62], [2.04, 0.72, 14.8], [0.72, 4.66, 14.8], [4.66, 5.97, 14.8], [5.97, 2.04, 14.8], [0.0, 0.0, 16.93], [5.35, 4.02, 16.92], [2.67, 5.35, 16.92], [1.34, 2.67, 16.92], [4.02, 1.34, 16.92], [3.35, 3.35, 19.05], [2.01, 0.67, 19.05], [4.68, 6.02, 19.05], [6.02, 2.01, 19.05], [0.67, 4.68, 19.05], [1.33, 2.67, 21.17], [4.02, 1.33, 21.17], [5.36, 4.02, 21.17], [2.67, 5.36, 21.17], [0.0, 0.0, 21.18], [3.35, 3.35, 23.23], [4.67, 6.0, 23.3], [6.0, 2.02, 23.3], [2.02, 0.7, 23.3], [0.7, 4.67, 23.3], [5.35, 9.36, 2.03], [4.02, 12.04, 2.03], [1.34, 10.71, 2.03], [2.67, 8.04, 2.03], [0.0, 6.69, 2.1], [3.35, 10.04, 4.15], [0.67, 8.7, 4.15], [4.68, 7.36, 4.15], [6.02, 11.37, 4.15], [2.01, 12.71, 4.15], [0.0, 6.69, 6.27], [1.34, 10.71, 6.27], [5.35, 9.36, 6.27], [2.67, 8.03, 6.27], [4.02, 12.04, 6.27], [6.02, 11.37, 8.39], [2.01, 12.71, 8.39], [0.67, 8.7, 8.39], [4.68, 7.36, 8.39], [3.35, 10.04, 8.39], [0.0, 6.69, 10.45], [1.34, 10.72, 10.51], [2.67, 8.04, 10.51], [5.35, 9.36, 10.51], [4.02, 12.04, 10.51], [0.86, 8.94, 12.64], [2.24, 12.52, 12.64], [4.45, 7.56, 12.64], [5.83, 11.14, 12.64], [2.02, 7.4, 14.82], [0.71, 11.36, 14.82], [4.67, 12.68, 14.82], [5.98, 8.71, 14.82], [3.35, 10.04, 14.87], [0.0, 6.69, 16.93], [5.36, 10.71, 16.94], [2.67, 12.05, 16.94], [1.33, 9.36, 16.94], [4.02, 8.02, 16.94], [3.35, 10.04, 19.06], [2.01, 7.37, 19.06], [4.68, 12.71, 19.06], [6.02, 8.7, 19.06], [0.68, 11.38, 19.06], [1.33, 9.36, 21.17], [4.02, 8.03, 21.17], [5.36, 10.71, 21.17], [2.67, 12.05, 21.17], [0.0, 6.69, 21.18], [3.35, 10.04, 23.26], [4.67, 12.69, 23.29], [6.0, 8.71, 23.29], [2.02, 7.39, 23.29], [0.7, 11.36, 23.29]], "top_of_the_easiest_route_A": [[2.42, 1.08, 25.5], [5.61, 2.42, 25.5], [1.08, 4.27, 25.5], [4.27, 5.61, 25.5], [2.42, 7.77, 25.5], [5.61, 9.11, 25.5], [1.08, 10.96, 25.5], [4.27, 12.3, 25.5], [5.81, 4.45, 25.47], [4.45, 0.88, 25.47], [2.24, 5.81, 25.47], [0.88, 2.24, 25.47], [5.81, 11.14, 25.47], [4.45, 7.57, 25.47], [2.24, 12.5, 25.47], [0.88, 8.94, 25.47], [6.01, 4.7, 2.03], [1.98, 6.02, 2.03], [4.7, 0.68, 2.03], [0.67, 1.98, 2.02], [3.34, 3.34, 2.14], [1.32, 4.03, 4.13], [5.36, 2.65, 4.13], [4.03, 5.36, 4.13], [2.65, 1.32, 4.13], [-0.0, -0.0, 4.2], [4.68, 0.66, 6.29], [2.0, 6.01, 6.28], [3.34, 3.34, 6.27], [6.02, 4.66, 6.3], [0.66, 2.02, 6.3], [-0.01, -0.01, 8.27], [5.37, 2.66, 8.4], [1.31, 4.04, 8.41], [2.65, 1.3, 8.4], [4.05, 5.38, 8.43], [3.33, 3.33, 10.4], [0.72, 2.05, 10.4], [4.67, 0.71, 10.48], [2.0, 5.95, 10.52], [5.92, 4.54, 10.53], [4.42, 5.78, 12.68], [1.0, 4.31, 12.7], [5.73, 2.26, 12.72], [2.13, 0.9, 12.63], [5.33, 4.03, 14.8], [4.0, 1.35, 14.78], [2.68, 5.35, 14.81], [1.38, 2.68, 14.9], [0.02, 0.02, 14.9], [3.36, 3.35, 16.96], [2.03, 0.68, 16.9], [6.01, 2.02, 16.9], [0.69, 4.69, 16.92], [4.68, 6.01, 16.9], [1.34, 2.68, 19.04], [5.36, 4.02, 19.05], [0.01, 0.0, 19.06], [2.69, 5.36, 19.05], [4.03, 1.34, 19.05], [4.67, 6.0, 21.17], [0.7, 4.67, 21.18], [6.0, 2.03, 21.17], [2.03, 0.7, 21.18], [3.35, 3.35, 21.17], [0.01, 0.0, 23.14], [1.32, 2.63, 23.27], [2.63, 5.37, 23.26], [4.07, 1.32, 23.26], [5.38, 4.07, 23.27], [6.01, 11.4, 2.04], [1.98, 12.71, 2.03], [4.7, 7.37, 2.02], [0.67, 8.67, 2.03], [3.34, 10.03, 2.14], [1.32, 10.72, 4.13], [5.36, 9.34, 4.13], [4.03, 12.06, 4.13], [2.65, 8.01, 4.13], [-0.0, 6.69, 4.19], [4.66, 7.35, 6.3], [2.01, 12.71, 6.29], [3.34, 10.04, 6.28], [6.02, 11.37, 6.27], [0.66, 8.69, 6.28], [-0.01, 6.68, 8.4], [5.36, 9.34, 8.39], [1.3, 10.74, 8.42], [2.66, 8.0, 8.4], [4.02, 12.06, 8.4], [3.34, 10.04, 10.37], [0.72, 8.7, 10.5], [4.59, 7.44, 10.52], [2.07, 12.66, 10.53], [5.98, 11.34, 10.53], [4.44, 12.45, 12.71], [0.93, 11.1, 12.69], [5.87, 8.79, 12.65], [2.26, 7.62, 12.74], [5.38, 10.7, 14.76], [4.05, 8.07, 14.79], [2.68, 12.04, 14.8], [1.36, 9.36, 14.81], [0.0, 6.69, 14.91], [3.36, 10.04, 16.95], [2.03, 7.38, 16.9], [6.01, 8.72, 16.88], [0.7, 11.36, 16.9], [4.68, 12.7, 16.9], [1.34, 9.37, 19.05], [5.36, 10.71, 19.05], [0.01, 6.7, 19.05], [2.68, 12.05, 19.04], [4.03, 8.03, 19.05], [4.67, 12.69, 21.18], [0.7, 11.36, 21.17], [6.0, 8.72, 21.18], [2.03, 7.39, 21.18], [3.35, 10.04, 21.17], [0.0, 6.7, 23.15], [1.32, 9.32, 23.27], [2.63, 12.06, 23.27], [4.07, 8.01, 23.26], [5.38, 10.76, 23.26], [5.35, 2.67, 2.03], [4.02, 5.35, 2.03], [1.34, 4.02, 2.03], [2.67, 1.34, 2.03], [-0.0, -0.0, 2.11], [3.34, 3.34, 4.15], [0.67, 2.01, 4.16], [4.68, 0.67, 4.16], [6.01, 4.68, 4.16], [2.01, 6.01, 4.16], [-0.01, -0.01, 6.28], [1.33, 4.02, 6.27], [5.35, 2.66, 6.27], [2.67, 1.33, 6.27], [4.01, 5.35, 6.28], [6.01, 4.68, 8.42], [2.01, 6.01, 8.41], [0.66, 2.0, 8.38], [4.67, 0.67, 8.4], [3.34, 3.34, 8.41], [1.31, 4.0, 10.58], [2.63, 1.33, 10.52], [5.36, 2.64, 10.52], [4.05, 5.37, 10.54], [0.14, 0.31, 11.4], [2.45, 5.59, 12.69], [4.16, 1.1, 12.68], [5.62, 4.24, 12.69], [2.0, 0.7, 14.77], [0.7, 4.68, 14.81], [4.7, 6.02, 14.8], [6.01, 2.0, 14.8], [3.37, 3.36, 14.87], [0.01, 0.01, 16.92], [5.37, 4.02, 16.93], [2.68, 5.36, 16.93], [1.35, 2.68, 16.95], [4.03, 1.34, 16.92], [3.36, 3.35, 19.06], [2.02, 0.68, 19.04], [4.69, 6.02, 19.04], [6.02, 2.01, 19.04], [0.68, 4.69, 19.05], [1.34, 2.68, 21.16], [4.02, 1.34, 21.17], [5.36, 4.02, 21.17], [2.68, 5.36, 21.17], [0.01, 0.0, 21.16], [3.35, 3.35, 23.24], [4.68, 6.0, 23.29], [6.0, 2.02, 23.29], [2.03, 0.7, 23.29], [0.7, 4.67, 23.29], [5.34, 9.36, 2.03], [4.02, 12.04, 2.03], [1.34, 10.71, 2.03], [2.67, 8.03, 2.03], [-0.0, 6.69, 2.1], [3.34, 10.03, 4.15], [0.67, 8.7, 4.16], [4.68, 7.36, 4.16], [6.01, 11.37, 4.16], [2.0, 12.7, 4.16], [-0.0, 6.69, 6.28], [1.33, 10.7, 6.28], [5.34, 9.36, 6.26], [2.66, 8.02, 6.27], [4.02, 12.04, 6.27], [6.01, 11.36, 8.4], [2.0, 12.71, 8.41], [0.67, 8.7, 8.4], [4.68, 7.36, 8.41], [3.33, 10.03, 8.4], [-0.01, 6.67, 10.48], [1.3, 10.75, 10.53], [2.64, 8.01, 10.52], [5.35, 9.34, 10.49], [4.03, 12.06, 10.52], [1.08, 9.15, 12.69], [2.48, 12.28, 12.7], [4.21, 7.8, 12.69], [5.66, 10.86, 12.67], [2.01, 7.37, 14.81], [0.68, 11.39, 14.8], [4.7, 12.7, 14.79], [6.05, 8.7, 14.76], [3.36, 10.04, 14.85], [0.01, 6.7, 16.92], [5.37, 10.71, 16.92], [2.68, 12.05, 16.92], [1.34, 9.37, 16.93], [4.03, 8.03, 16.92], [3.36, 10.04, 19.05], [2.02, 7.37, 19.04], [4.69, 12.71, 19.04], [6.03, 8.7, 19.04], [0.68, 11.38, 19.04], [1.34, 9.37, 21.17], [4.03, 8.03, 21.16], [5.36, 10.71, 21.17], [2.68, 12.05, 21.16], [0.01, 6.7, 21.17], [3.35, 10.04, 23.24], [4.68, 12.69, 23.29], [6.0, 8.72, 23.29], [2.03, 7.39, 23.29], [0.7, 11.36, 23.29]]}, "run_times": ["search for forms and paths on the learned potential PET-MAD (231 atoms): 1,575 s on 16 vCPUs (AMD EPYC).", "r²SCAN relaxations of forms, paths and saddles in the DFT code, 18 runs (231 atoms): 211 to 3,141 s each on 16 vCPUs (AMD EPYC, Intel Xeon).", "search for forms and paths on the learned potential PET-MAD, 11 runs (127 to 231 atoms): 3 to 2,038 s each on 8 vCPUs (AMD EPYC, Intel Xeon).", "r²SCAN single point, with a search for lower electronic states, in the DFT code, in which at least one calculation stopped for want of memory, 10 runs: 125 to 652 s each on 16 vCPUs (AMD EPYC, Intel Xeon).", "r²SCAN single point, with a search for lower electronic states, in the DFT code, 8 runs (231 atoms): 704 to 1,540 s each on 32 vCPUs (AMD EPYC, Intel Xeon).", "r²SCAN single point, with a search for lower electronic states, in the DFT code, 8 runs (127 to 232 atoms): 32 to 75 s each on one H100.", "PBEsol stresses of the perfect crystal, for its lattice, in the DFT code (2 atoms): 5 s on 16 vCPUs (AMD EPYC).", "PBEsol single point, with a search for lower electronic states, in the DFT code, 6 runs (127 to 232 atoms): 24 to 44 s each on one H100.", "RPBE stresses of the perfect crystal, for its lattice, in the DFT code (2 atoms): 5 s on 16 vCPUs (AMD EPYC).", "RPBE single point, with a search for lower electronic states, in the DFT code, 6 runs (127 to 232 atoms): 19 to 39 s each on one H100.", "r²SCAN relaxations of forms, paths and saddles in the DFT code, 3 runs (127 atoms): 1,631 to 3,340 s each on 8 vCPUs (AMD EPYC, Intel Xeon).", "r²SCAN single point, with a search for lower electronic states, in the DFT code (128 atoms): 316 s on 16 vCPUs (AMD EPYC).", "PBEsol single point, with a search for lower electronic states, in the DFT code (128 atoms): 151 s on 16 vCPUs (AMD EPYC).", "RPBE single point, with a search for lower electronic states, in the DFT code (128 atoms): 141 s on 16 vCPUs (AMD EPYC)."]}